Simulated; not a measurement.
{"series": "Thermal ALD on Ni(111) with SiH4", "what_changes": "the metal's precursor", "about": "These values are gathered from the members' own records, and the series may have further members that aren't given here. A pair of members is compared in the methods that have both. The methods disagree on it if two put it in opposite orders, each by more than any stated margin, and it's otherwise too close to tell if one is within that margin. Signs are counted likewise. A percentage is null where the mean size is within the margin. Agreement between methods doesn't show that they're right.", "quantities": [{"quantity": "the lowest temperature at which the precursor by itself goes on depositing its metal, or a carbide, nitride, oxide or phosphide of it, in K", "methods_and_checks": ["Our own mean-field simulations of thermal ALD on one face of the film, every 25 °C from 50 to 650 °C, with rate constants from plane-wave DFT: rev-vdW-DF2's structures and vibrations, and each functional's single points. Doses are 10 Pa of the precursor for 2 s and 100 Pa of each co-reactant for 10 s. optB88-vdW is close kin to rev-vdW-DF2, and RPBE has no dispersion, which can give a molecule a false barrier to landing. The model has only the film's own surface and buries free carbon only where a quantity says so, so it can miss the decomposition that ends a real window. It assumes that by-products never return, so that an uphill cycle can run, that a dose of Si or B limits itself, and that just one layer of a compound film can react in a cycle, and mixes freely. It also assumes that H and a co-reactant's own species don't crowd the precursor's, though in DFT's layers they do. Many windows rest on that, so a note gives rev-vdW-DF2's value with shared crowding where it differs. Each cycle has its own list of steps, whose choice can change a carbon-bearing precursor's growth hundreds of times, and decide whether there is any. A full layer can jam, since a step's products need their whole size in it, which can give a false lack of growth. Growth can be very sensitive to those sizes: making one residue 7% smaller cut one cycle's a hundredfold, and giving fragments that differ only in H their own sizes, in place of one, moved some onsets by over 200 K, in several functionals alike. Growth counts as the film's where it's near its composition, the precursor doesn't go on depositing with its residues, and no one foreign solid stays favoured, with over one atom a nm² of its foreign elements on the face, through all the doses (in unlimited growth, the precursor's) of the last cycle, or of most of the last ones where they swing. One usually is after some dose, so a real film may be impure. Growth doesn't count as self-limited where a longer dose of the precursor, or of a co-reactant with Al or Zn, was found to raise the deposit steeply, to several layers. All four functionals put every checked deposition from a halide, a carbonyl or RuO4 too far uphill, by about half of its enthalpy's mean size, so a lack of growth, or etching, may be false even where they agree. This model missed our pass mark against published processes (70% of each outcome right, and temperatures within 50 K, better than guessing their median and 75% in order). So did an earlier version, whose cases guided its changes. It ran at its own doses, on flat faces, and is fitted to no case, but wasn't built blind to any. Growth counted, self-limited or not, at any temperature that the paper tried, unless one foreign solid stayed favoured. The figures are rev-vdW-DF2's. Its new cases are too few for a pass. Of 6 processes that grew the metal, it grew it in 3, but all of those are just old cases with one more dose. In 6 that grew an oxide or a nitride, it grew no metal, but nothing else either. For 7 precursors, its temperatures of decomposition were a mean 219 K from the published ones (42% of the absolute temperature; +162 K with its sign), or 120 K (23%; +40 K) if their carbon can become graphite, against 85 K for guessing their median. Many of the published ones are only upper bounds, and one is disputed. On the old cases, which are no test of the changes, it grew the metal in 19 of the 24 that did (RPBE in 4, and rev-vdW-DF2 in 2 if every adsorbate crowds every other), and wrongly in 3 of the 11 that didn't. It was off by 78 K (16%; +58 K) in 18 lowest reported temperatures of growth, against 47 K for guessing, and by 267 K (50%; +255 K) in 8 of decomposition, or 126 K (24%; +37 K) with graphite, against 86 K. Temperatures outside 50 to 650 °C count as those ends, and without graphite 9 of the 15 precursors didn't decompose below 650 °C. Most of the processes that grew the metal burn the ligands of Ru, Rh or Ir, and none confirms the model's growth from a chloride, or of a silicide or an aluminide. The model also missed our pass mark on published processes for Co, Cu, Ni, Pt, W and four nitrides, with no silicide or aluminide among them. They were listed beforehand, but the model was then changed after runs on closely related cycles, and a few weren't calculated. In rev-vdW-DF2 it grew the metal in 13 of 15 that did (7 if every adsorbate crowds every other, and 4 in RPBE), though two of those were only a Cu precursor's own decomposition. The count stayed at 13 until more of nitrogen's steps were added, which made it 14, but that came after these results had been seen, so the gain is no test. It grew the metal in just 2 of 12 more that had been set aside as poorer tests. It grew a conducting nitride in 2 of 10 that did, and only from 450 °C. Of 28 that gave an oxide, another nitride or nothing, it wrongly grew the conductor in 11 (4 with that crowding), and nothing in 14. With O₂ or O₃ as the only co-reactant, all 12 processes of Co, Cu, Ni and W really gave oxides, but it gave the metal in 7. It was off by a mean 122 K (23% of the absolute temperature; +89 K with its sign) in 11 lowest reported temperatures of growth, most of all on the nitrides, against 79 K for guessing their median. In 11 temperatures of decomposition, many only bounds and none on Cu or Ni, it was off by 264 K (51%; +264 K), or 135 K (26%; +84 K) with graphite, against 66 K. Those figures count as 650 °C the 2 that didn't grow below that, and the 7 that didn't decompose (1 with graphite)."], "members": [{"member": "Ni(Me-amd)2", "note": "No temperature can be given in rev-vdW-DF2, r²SCAN+rVV10, optB88-vdW and RPBE. The precursor's carbon has no sink in the model's main runs, so any that stays shuts the face, and limits the growth by assumption. A lack of deposition by the precursor alone, or a window's upper end, is therefore no sign that it's stable. In the other limit, if its carbon can also become graphite with no barrier, which may be too easy, the precursor alone first goes on depositing at 300 °C in rev-vdW-DF2. Only bare C atoms and chains become graphite, so any other fragments can jam the face, and delay that by over 100 K."}, {"member": "Ni(acac)2", "note": "No temperature can be given in rev-vdW-DF2, r²SCAN+rVV10, optB88-vdW and RPBE. With no Hubbard U, rev-vdW-DF2 forms NiO from its elements with a static energy of -1.50 eV, 40% less in size than r²SCAN+rVV10's -2.51, so it may miss an oxide. The precursor's carbon has no sink in the model's main runs, so any that stays shuts the face, and limits the growth by assumption. A lack of deposition by the precursor alone, or a window's upper end, is therefore no sign that it's stable. In the other limit, if its carbon can also become graphite with no barrier, which may be too easy, the precursor alone first goes on depositing at 225 °C in rev-vdW-DF2. Only bare C atoms and chains become graphite, so any other fragments can jam the face, and delay that by over 100 K."}, {"member": "Ni(dmap)2", "note": "No temperature can be given in r²SCAN+rVV10 and RPBE. With shared crowding, 473 K. With no Hubbard U, rev-vdW-DF2 forms NiO from its elements with a static energy of -1.50 eV, 40% less in size than r²SCAN+rVV10's -2.51, so it may miss an oxide. The precursor's carbon has no sink in the model's main runs, so any that stays shuts the face, and limits the growth by assumption. A lack of deposition by the precursor alone, or a window's upper end, is therefore no sign that it's stable. In the other limit, if its carbon can also become graphite with no barrier, which may be too easy, the precursor alone first goes on depositing at 150 °C in rev-vdW-DF2. Only bare C atoms and chains become graphite, so any other fragments can jam the face, and delay that by over 100 K.", "rev-vdW-DF2": 448.0, "optB88-vdW": 448.0}, {"member": "Ni(tmeda)Cl2", "note": "No temperature can be given in r²SCAN+rVV10. With shared crowding, 798 K. The precursor's carbon has no sink in the model's main runs, so any that stays shuts the face, and limits the growth by assumption. A lack of deposition by the precursor alone, or a window's upper end, is therefore no sign that it's stable. In the other limit, if its carbon can also become graphite with no barrier, which may be too easy, the precursor alone first goes on depositing at 500 °C in rev-vdW-DF2. Only bare C atoms and chains become graphite, so any other fragments can jam the face, and delay that by over 100 K. Each functional takes free Ni(tmeda)Cl2 at its own lowest spin, with 0 unpaired electrons in rev-vdW-DF2, but 2 in r²SCAN+rVV10 and 2 in RPBE. On the face they all began from rev-vdW-DF2's spin, so one that favours another may bind it too weakly, by up to several tenths of an eV.", "rev-vdW-DF2": 773.0, "optB88-vdW": 823.0, "RPBE": 623.0}, {"member": "NiCl2", "note": "For this halide the functionals may err downhill. rev-vdW-DF2's enthalpy of NiCl2(g) → Ni(s) + Cl2(g) at 25 °C is 0.29 eV, 63% under CCSD(T)'s 0.78 (which uses the metal's measured sublimation), and optB88-vdW's is near it. So their growth, above all by the precursor alone, may be false or begin too cold. In rev-vdW-DF2 NiCl2's dose is over 10,000 times its vapour pressure at 50 to 275 °C, so it would probably just condense there. The model doesn't let it, so any growth there may be false.", "rev-vdW-DF2": 598.0, "r²SCAN+rVV10": 923.0, "optB88-vdW": 623.0, "RPBE": 923.0}], "agreement": {"margin": 25.0, "all methods but RPBE": {"on_each_member's_sign": {"agree": 3, "disagree": 0}, "on_each_pair's_order": {"agree": 3, "disagree": 0}}, "all methods": {"on_each_member's_sign": {"agree": 3, "disagree": 0}, "on_each_pair's_order": {"agree": 2, "disagree": 1}}, "optB88-vdW against rev-vdW-DF2": {"on_each_member's_sign": {"agree": 3, "disagree": 0}, "on_each_pair's_order": {"agree": 3, "disagree": 0}, "mean_difference": 25.0, "mean_absolute_difference_as_percent_of_the_mean_size": 4.1, "mean_absolute_difference_in_changes_between_members_as_percent_of_their_mean_size": 15.4}, "RPBE against rev-vdW-DF2": {"on_each_member's_sign": {"agree": 2, "disagree": 0}, "on_each_pair's_order": {"agree": 0, "disagree": 1}, "mean_difference": 87.5, "mean_absolute_difference_as_percent_of_the_mean_size": 34.6, "mean_absolute_difference_in_changes_between_members_as_percent_of_their_mean_size": 271.4}}}, {"quantity": "the lowest temperature at which one dose of the precursor by itself leaves a C atom a nm² in broken ligands, in K", "methods_and_checks": ["Our own mean-field simulations of thermal ALD on one face of the film, every 25 °C from 50 to 650 °C, with rate constants from plane-wave DFT: rev-vdW-DF2's structures and vibrations, and each functional's single points. Doses are 10 Pa of the precursor for 2 s and 100 Pa of each co-reactant for 10 s. optB88-vdW is close kin to rev-vdW-DF2, and RPBE has no dispersion, which can give a molecule a false barrier to landing. The model has only the film's own surface and buries free carbon only where a quantity says so, so it can miss the decomposition that ends a real window. It assumes that by-products never return, so that an uphill cycle can run, that a dose of Si or B limits itself, and that just one layer of a compound film can react in a cycle, and mixes freely. It also assumes that H and a co-reactant's own species don't crowd the precursor's, though in DFT's layers they do. Many windows rest on that, so a note gives rev-vdW-DF2's value with shared crowding where it differs. Each cycle has its own list of steps, whose choice can change a carbon-bearing precursor's growth hundreds of times, and decide whether there is any. A full layer can jam, since a step's products need their whole size in it, which can give a false lack of growth. Growth can be very sensitive to those sizes: making one residue 7% smaller cut one cycle's a hundredfold, and giving fragments that differ only in H their own sizes, in place of one, moved some onsets by over 200 K, in several functionals alike. Growth counts as the film's where it's near its composition, the precursor doesn't go on depositing with its residues, and no one foreign solid stays favoured, with over one atom a nm² of its foreign elements on the face, through all the doses (in unlimited growth, the precursor's) of the last cycle, or of most of the last ones where they swing. One usually is after some dose, so a real film may be impure. Growth doesn't count as self-limited where a longer dose of the precursor, or of a co-reactant with Al or Zn, was found to raise the deposit steeply, to several layers. All four functionals put every checked deposition from a halide, a carbonyl or RuO4 too far uphill, by about half of its enthalpy's mean size, so a lack of growth, or etching, may be false even where they agree. This model missed our pass mark against published processes (70% of each outcome right, and temperatures within 50 K, better than guessing their median and 75% in order). So did an earlier version, whose cases guided its changes. It ran at its own doses, on flat faces, and is fitted to no case, but wasn't built blind to any. Growth counted, self-limited or not, at any temperature that the paper tried, unless one foreign solid stayed favoured. The figures are rev-vdW-DF2's. Its new cases are too few for a pass. Of 6 processes that grew the metal, it grew it in 3, but all of those are just old cases with one more dose. In 6 that grew an oxide or a nitride, it grew no metal, but nothing else either. For 7 precursors, its temperatures of decomposition were a mean 219 K from the published ones (42% of the absolute temperature; +162 K with its sign), or 120 K (23%; +40 K) if their carbon can become graphite, against 85 K for guessing their median. Many of the published ones are only upper bounds, and one is disputed. On the old cases, which are no test of the changes, it grew the metal in 19 of the 24 that did (RPBE in 4, and rev-vdW-DF2 in 2 if every adsorbate crowds every other), and wrongly in 3 of the 11 that didn't. It was off by 78 K (16%; +58 K) in 18 lowest reported temperatures of growth, against 47 K for guessing, and by 267 K (50%; +255 K) in 8 of decomposition, or 126 K (24%; +37 K) with graphite, against 86 K. Temperatures outside 50 to 650 °C count as those ends, and without graphite 9 of the 15 precursors didn't decompose below 650 °C. Most of the processes that grew the metal burn the ligands of Ru, Rh or Ir, and none confirms the model's growth from a chloride, or of a silicide or an aluminide. The model also missed our pass mark on published processes for Co, Cu, Ni, Pt, W and four nitrides, with no silicide or aluminide among them. They were listed beforehand, but the model was then changed after runs on closely related cycles, and a few weren't calculated. In rev-vdW-DF2 it grew the metal in 13 of 15 that did (7 if every adsorbate crowds every other, and 4 in RPBE), though two of those were only a Cu precursor's own decomposition. The count stayed at 13 until more of nitrogen's steps were added, which made it 14, but that came after these results had been seen, so the gain is no test. It grew the metal in just 2 of 12 more that had been set aside as poorer tests. It grew a conducting nitride in 2 of 10 that did, and only from 450 °C. Of 28 that gave an oxide, another nitride or nothing, it wrongly grew the conductor in 11 (4 with that crowding), and nothing in 14. With O₂ or O₃ as the only co-reactant, all 12 processes of Co, Cu, Ni and W really gave oxides, but it gave the metal in 7. It was off by a mean 122 K (23% of the absolute temperature; +89 K with its sign) in 11 lowest reported temperatures of growth, most of all on the nitrides, against 79 K for guessing their median. In 11 temperatures of decomposition, many only bounds and none on Cu or Ni, it was off by 264 K (51%; +264 K), or 135 K (26%; +84 K) with graphite, against 66 K. Those figures count as 650 °C the 2 that didn't grow below that, and the 7 that didn't decompose (1 with graphite)."], "members": [{"member": "Ni(Me-amd)2", "note": "None up to 923 K in RPBE. Perhaps lower in rev-vdW-DF2, r²SCAN+rVV10 and optB88-vdW. The precursor's carbon has no sink in the model's main runs, so any that stays shuts the face, and limits the growth by assumption. A lack of deposition by the precursor alone, or a window's upper end, is therefore no sign that it's stable. In the other limit, if its carbon can also become graphite with no barrier, which may be too easy, the precursor alone first goes on depositing at 300 °C in rev-vdW-DF2. Only bare C atoms and chains become graphite, so any other fragments can jam the face, and delay that by over 100 K.", "rev-vdW-DF2": 323.0, "r²SCAN+rVV10": 323.0, "optB88-vdW": 323.0}, {"member": "Ni(acac)2", "note": "None up to 923 K in RPBE. Perhaps lower in rev-vdW-DF2, r²SCAN+rVV10 and optB88-vdW. With no Hubbard U, rev-vdW-DF2 forms NiO from its elements with a static energy of -1.50 eV, 40% less in size than r²SCAN+rVV10's -2.51, so it may miss an oxide. The precursor's carbon has no sink in the model's main runs, so any that stays shuts the face, and limits the growth by assumption. A lack of deposition by the precursor alone, or a window's upper end, is therefore no sign that it's stable. In the other limit, if its carbon can also become graphite with no barrier, which may be too easy, the precursor alone first goes on depositing at 225 °C in rev-vdW-DF2. Only bare C atoms and chains become graphite, so any other fragments can jam the face, and delay that by over 100 K.", "rev-vdW-DF2": 323.0, "r²SCAN+rVV10": 323.0, "optB88-vdW": 323.0}, {"member": "Ni(dmap)2", "note": "None up to 923 K in RPBE. Perhaps lower in rev-vdW-DF2, r²SCAN+rVV10 and optB88-vdW. With no Hubbard U, rev-vdW-DF2 forms NiO from its elements with a static energy of -1.50 eV, 40% less in size than r²SCAN+rVV10's -2.51, so it may miss an oxide. The precursor's carbon has no sink in the model's main runs, so any that stays shuts the face, and limits the growth by assumption. A lack of deposition by the precursor alone, or a window's upper end, is therefore no sign that it's stable. In the other limit, if its carbon can also become graphite with no barrier, which may be too easy, the precursor alone first goes on depositing at 150 °C in rev-vdW-DF2. Only bare C atoms and chains become graphite, so any other fragments can jam the face, and delay that by over 100 K.", "rev-vdW-DF2": 323.0, "r²SCAN+rVV10": 323.0, "optB88-vdW": 323.0}, {"member": "Ni(tmeda)Cl2", "note": "With shared crowding, 723 K. The precursor's carbon has no sink in the model's main runs, so any that stays shuts the face, and limits the growth by assumption. A lack of deposition by the precursor alone, or a window's upper end, is therefore no sign that it's stable. In the other limit, if its carbon can also become graphite with no barrier, which may be too easy, the precursor alone first goes on depositing at 500 °C in rev-vdW-DF2. Only bare C atoms and chains become graphite, so any other fragments can jam the face, and delay that by over 100 K. Each functional takes free Ni(tmeda)Cl2 at its own lowest spin, with 0 unpaired electrons in rev-vdW-DF2, but 2 in r²SCAN+rVV10 and 2 in RPBE. On the face they all began from rev-vdW-DF2's spin, so one that favours another may bind it too weakly, by up to several tenths of an eV.", "rev-vdW-DF2": 698.0, "r²SCAN+rVV10": 773.0, "optB88-vdW": 748.0, "RPBE": 423.0}], "agreement": {"margin": 25.0, "all methods but RPBE": {"on_each_member's_sign": {"agree": 4, "disagree": 0}, "on_each_pair's_order": {"agree": 3, "disagree": 0, "too_close_to_tell": 3}}, "all methods": {"on_each_member's_sign": {"agree": 4, "disagree": 0}, "on_each_pair's_order": {"agree": 3, "disagree": 0, "too_close_to_tell": 3}}, "r²SCAN+rVV10 against rev-vdW-DF2": {"on_each_member's_sign": {"agree": 4, "disagree": 0}, "on_each_pair's_order": {"agree": 3, "disagree": 0, "too_close_to_tell": 3}, "mean_difference": 18.8, "mean_absolute_difference_as_percent_of_the_mean_size": 4.5, "mean_absolute_difference_in_changes_between_members_as_percent_of_their_mean_size": 20.0}, "optB88-vdW against rev-vdW-DF2": {"on_each_member's_sign": {"agree": 4, "disagree": 0}, "on_each_pair's_order": {"agree": 3, "disagree": 0, "too_close_to_tell": 3}, "mean_difference": 12.5, "mean_absolute_difference_as_percent_of_the_mean_size": 3.0, "mean_absolute_difference_in_changes_between_members_as_percent_of_their_mean_size": 13.3}}}, {"quantity": "the lowest temperature at which the precursor by itself goes on depositing if its carbon can also become graphite with no barrier, in K", "methods_and_checks": ["Our own mean-field simulations of thermal ALD on one face of the film, every 25 °C from 50 to 650 °C, with rate constants from plane-wave DFT: rev-vdW-DF2's structures and vibrations, and each functional's single points. Doses are 10 Pa of the precursor for 2 s and 100 Pa of each co-reactant for 10 s. optB88-vdW is close kin to rev-vdW-DF2, and RPBE has no dispersion, which can give a molecule a false barrier to landing. The model has only the film's own surface and buries free carbon only where a quantity says so, so it can miss the decomposition that ends a real window. It assumes that by-products never return, so that an uphill cycle can run, that a dose of Si or B limits itself, and that just one layer of a compound film can react in a cycle, and mixes freely. It also assumes that H and a co-reactant's own species don't crowd the precursor's, though in DFT's layers they do. Many windows rest on that, so a note gives rev-vdW-DF2's value with shared crowding where it differs. Each cycle has its own list of steps, whose choice can change a carbon-bearing precursor's growth hundreds of times, and decide whether there is any. A full layer can jam, since a step's products need their whole size in it, which can give a false lack of growth. Growth can be very sensitive to those sizes: making one residue 7% smaller cut one cycle's a hundredfold, and giving fragments that differ only in H their own sizes, in place of one, moved some onsets by over 200 K, in several functionals alike. Growth counts as the film's where it's near its composition, the precursor doesn't go on depositing with its residues, and no one foreign solid stays favoured, with over one atom a nm² of its foreign elements on the face, through all the doses (in unlimited growth, the precursor's) of the last cycle, or of most of the last ones where they swing. One usually is after some dose, so a real film may be impure. Growth doesn't count as self-limited where a longer dose of the precursor, or of a co-reactant with Al or Zn, was found to raise the deposit steeply, to several layers. All four functionals put every checked deposition from a halide, a carbonyl or RuO4 too far uphill, by about half of its enthalpy's mean size, so a lack of growth, or etching, may be false even where they agree. This model missed our pass mark against published processes (70% of each outcome right, and temperatures within 50 K, better than guessing their median and 75% in order). So did an earlier version, whose cases guided its changes. It ran at its own doses, on flat faces, and is fitted to no case, but wasn't built blind to any. Growth counted, self-limited or not, at any temperature that the paper tried, unless one foreign solid stayed favoured. The figures are rev-vdW-DF2's. Its new cases are too few for a pass. Of 6 processes that grew the metal, it grew it in 3, but all of those are just old cases with one more dose. In 6 that grew an oxide or a nitride, it grew no metal, but nothing else either. For 7 precursors, its temperatures of decomposition were a mean 219 K from the published ones (42% of the absolute temperature; +162 K with its sign), or 120 K (23%; +40 K) if their carbon can become graphite, against 85 K for guessing their median. Many of the published ones are only upper bounds, and one is disputed. On the old cases, which are no test of the changes, it grew the metal in 19 of the 24 that did (RPBE in 4, and rev-vdW-DF2 in 2 if every adsorbate crowds every other), and wrongly in 3 of the 11 that didn't. It was off by 78 K (16%; +58 K) in 18 lowest reported temperatures of growth, against 47 K for guessing, and by 267 K (50%; +255 K) in 8 of decomposition, or 126 K (24%; +37 K) with graphite, against 86 K. Temperatures outside 50 to 650 °C count as those ends, and without graphite 9 of the 15 precursors didn't decompose below 650 °C. Most of the processes that grew the metal burn the ligands of Ru, Rh or Ir, and none confirms the model's growth from a chloride, or of a silicide or an aluminide. The model also missed our pass mark on published processes for Co, Cu, Ni, Pt, W and four nitrides, with no silicide or aluminide among them. They were listed beforehand, but the model was then changed after runs on closely related cycles, and a few weren't calculated. In rev-vdW-DF2 it grew the metal in 13 of 15 that did (7 if every adsorbate crowds every other, and 4 in RPBE), though two of those were only a Cu precursor's own decomposition. The count stayed at 13 until more of nitrogen's steps were added, which made it 14, but that came after these results had been seen, so the gain is no test. It grew the metal in just 2 of 12 more that had been set aside as poorer tests. It grew a conducting nitride in 2 of 10 that did, and only from 450 °C. Of 28 that gave an oxide, another nitride or nothing, it wrongly grew the conductor in 11 (4 with that crowding), and nothing in 14. With O₂ or O₃ as the only co-reactant, all 12 processes of Co, Cu, Ni and W really gave oxides, but it gave the metal in 7. It was off by a mean 122 K (23% of the absolute temperature; +89 K with its sign) in 11 lowest reported temperatures of growth, most of all on the nitrides, against 79 K for guessing their median. In 11 temperatures of decomposition, many only bounds and none on Cu or Ni, it was off by 264 K (51%; +264 K), or 135 K (26%; +84 K) with graphite, against 66 K. Those figures count as 650 °C the 2 that didn't grow below that, and the 7 that didn't decompose (1 with graphite)."], "members": [{"member": "Ni(Me-amd)2", "note": "No temperature can be given in RPBE. The precursor's carbon has no sink in the model's main runs, so any that stays shuts the face, and limits the growth by assumption. A lack of deposition by the precursor alone, or a window's upper end, is therefore no sign that it's stable. In the other limit, if its carbon can also become graphite with no barrier, which may be too easy, the precursor alone first goes on depositing at 300 °C in rev-vdW-DF2. Only bare C atoms and chains become graphite, so any other fragments can jam the face, and delay that by over 100 K.", "rev-vdW-DF2": 573.0, "r²SCAN+rVV10": 573.0, "optB88-vdW": 573.0}, {"member": "Ni(acac)2", "note": "No temperature can be given in RPBE. With no Hubbard U, rev-vdW-DF2 forms NiO from its elements with a static energy of -1.50 eV, 40% less in size than r²SCAN+rVV10's -2.51, so it may miss an oxide. The precursor's carbon has no sink in the model's main runs, so any that stays shuts the face, and limits the growth by assumption. A lack of deposition by the precursor alone, or a window's upper end, is therefore no sign that it's stable. In the other limit, if its carbon can also become graphite with no barrier, which may be too easy, the precursor alone first goes on depositing at 225 °C in rev-vdW-DF2. Only bare C atoms and chains become graphite, so any other fragments can jam the face, and delay that by over 100 K.", "rev-vdW-DF2": 498.0, "r²SCAN+rVV10": 473.0, "optB88-vdW": 473.0}, {"member": "Ni(dmap)2", "note": "No temperature can be given in RPBE. With shared crowding, 448 K. With no Hubbard U, rev-vdW-DF2 forms NiO from its elements with a static energy of -1.50 eV, 40% less in size than r²SCAN+rVV10's -2.51, so it may miss an oxide. The precursor's carbon has no sink in the model's main runs, so any that stays shuts the face, and limits the growth by assumption. A lack of deposition by the precursor alone, or a window's upper end, is therefore no sign that it's stable. In the other limit, if its carbon can also become graphite with no barrier, which may be too easy, the precursor alone first goes on depositing at 150 °C in rev-vdW-DF2. Only bare C atoms and chains become graphite, so any other fragments can jam the face, and delay that by over 100 K.", "rev-vdW-DF2": 423.0, "r²SCAN+rVV10": 448.0, "optB88-vdW": 423.0}, {"member": "Ni(tmeda)Cl2", "note": "With shared crowding, 798 K. The precursor's carbon has no sink in the model's main runs, so any that stays shuts the face, and limits the growth by assumption. A lack of deposition by the precursor alone, or a window's upper end, is therefore no sign that it's stable. In the other limit, if its carbon can also become graphite with no barrier, which may be too easy, the precursor alone first goes on depositing at 500 °C in rev-vdW-DF2. Only bare C atoms and chains become graphite, so any other fragments can jam the face, and delay that by over 100 K. Each functional takes free Ni(tmeda)Cl2 at its own lowest spin, with 0 unpaired electrons in rev-vdW-DF2, but 2 in r²SCAN+rVV10 and 2 in RPBE. On the face they all began from rev-vdW-DF2's spin, so one that favours another may bind it too weakly, by up to several tenths of an eV.", "rev-vdW-DF2": 773.0, "r²SCAN+rVV10": 898.0, "optB88-vdW": 773.0, "RPBE": 598.0}], "agreement": {"margin": 25.0, "all methods but RPBE": {"on_each_member's_sign": {"agree": 4, "disagree": 0}, "on_each_pair's_order": {"agree": 5, "disagree": 0, "too_close_to_tell": 1}}, "all methods": {"on_each_member's_sign": {"agree": 4, "disagree": 0}, "on_each_pair's_order": {"agree": 5, "disagree": 0, "too_close_to_tell": 1}}, "r²SCAN+rVV10 against rev-vdW-DF2": {"on_each_member's_sign": {"agree": 4, "disagree": 0}, "on_each_pair's_order": {"agree": 5, "disagree": 0, "too_close_to_tell": 1}, "mean_difference": 31.2, "mean_absolute_difference_as_percent_of_the_mean_size": 7.7, "mean_absolute_difference_in_changes_between_members_as_percent_of_their_mean_size": 42.2}, "optB88-vdW against rev-vdW-DF2": {"on_each_member's_sign": {"agree": 4, "disagree": 0}, "on_each_pair's_order": {"agree": 6, "disagree": 0}, "mean_difference": -6.25, "mean_absolute_difference_as_percent_of_the_mean_size": 1.1, "mean_absolute_difference_in_changes_between_members_as_percent_of_their_mean_size": 6.7}}}, {"quantity": "the width of the film's window of self-limited growth up to 400 °C, in K (25 for each temperature in it)", "methods_and_checks": ["Our own mean-field simulations of thermal ALD on one face of the film, every 25 °C from 50 to 650 °C, with rate constants from plane-wave DFT: rev-vdW-DF2's structures and vibrations, and each functional's single points. Doses are 10 Pa of the precursor for 2 s and 100 Pa of each co-reactant for 10 s. optB88-vdW is close kin to rev-vdW-DF2, and RPBE has no dispersion, which can give a molecule a false barrier to landing. The model has only the film's own surface and buries free carbon only where a quantity says so, so it can miss the decomposition that ends a real window. It assumes that by-products never return, so that an uphill cycle can run, that a dose of Si or B limits itself, and that just one layer of a compound film can react in a cycle, and mixes freely. It also assumes that H and a co-reactant's own species don't crowd the precursor's, though in DFT's layers they do. Many windows rest on that, so a note gives rev-vdW-DF2's value with shared crowding where it differs. Each cycle has its own list of steps, whose choice can change a carbon-bearing precursor's growth hundreds of times, and decide whether there is any. A full layer can jam, since a step's products need their whole size in it, which can give a false lack of growth. Growth can be very sensitive to those sizes: making one residue 7% smaller cut one cycle's a hundredfold, and giving fragments that differ only in H their own sizes, in place of one, moved some onsets by over 200 K, in several functionals alike. Growth counts as the film's where it's near its composition, the precursor doesn't go on depositing with its residues, and no one foreign solid stays favoured, with over one atom a nm² of its foreign elements on the face, through all the doses (in unlimited growth, the precursor's) of the last cycle, or of most of the last ones where they swing. One usually is after some dose, so a real film may be impure. Growth doesn't count as self-limited where a longer dose of the precursor, or of a co-reactant with Al or Zn, was found to raise the deposit steeply, to several layers. All four functionals put every checked deposition from a halide, a carbonyl or RuO4 too far uphill, by about half of its enthalpy's mean size, so a lack of growth, or etching, may be false even where they agree. This model missed our pass mark against published processes (70% of each outcome right, and temperatures within 50 K, better than guessing their median and 75% in order). So did an earlier version, whose cases guided its changes. It ran at its own doses, on flat faces, and is fitted to no case, but wasn't built blind to any. Growth counted, self-limited or not, at any temperature that the paper tried, unless one foreign solid stayed favoured. The figures are rev-vdW-DF2's. Its new cases are too few for a pass. Of 6 processes that grew the metal, it grew it in 3, but all of those are just old cases with one more dose. In 6 that grew an oxide or a nitride, it grew no metal, but nothing else either. For 7 precursors, its temperatures of decomposition were a mean 219 K from the published ones (42% of the absolute temperature; +162 K with its sign), or 120 K (23%; +40 K) if their carbon can become graphite, against 85 K for guessing their median. Many of the published ones are only upper bounds, and one is disputed. On the old cases, which are no test of the changes, it grew the metal in 19 of the 24 that did (RPBE in 4, and rev-vdW-DF2 in 2 if every adsorbate crowds every other), and wrongly in 3 of the 11 that didn't. It was off by 78 K (16%; +58 K) in 18 lowest reported temperatures of growth, against 47 K for guessing, and by 267 K (50%; +255 K) in 8 of decomposition, or 126 K (24%; +37 K) with graphite, against 86 K. Temperatures outside 50 to 650 °C count as those ends, and without graphite 9 of the 15 precursors didn't decompose below 650 °C. Most of the processes that grew the metal burn the ligands of Ru, Rh or Ir, and none confirms the model's growth from a chloride, or of a silicide or an aluminide. The model also missed our pass mark on published processes for Co, Cu, Ni, Pt, W and four nitrides, with no silicide or aluminide among them. They were listed beforehand, but the model was then changed after runs on closely related cycles, and a few weren't calculated. In rev-vdW-DF2 it grew the metal in 13 of 15 that did (7 if every adsorbate crowds every other, and 4 in RPBE), though two of those were only a Cu precursor's own decomposition. The count stayed at 13 until more of nitrogen's steps were added, which made it 14, but that came after these results had been seen, so the gain is no test. It grew the metal in just 2 of 12 more that had been set aside as poorer tests. It grew a conducting nitride in 2 of 10 that did, and only from 450 °C. Of 28 that gave an oxide, another nitride or nothing, it wrongly grew the conductor in 11 (4 with that crowding), and nothing in 14. With O₂ or O₃ as the only co-reactant, all 12 processes of Co, Cu, Ni and W really gave oxides, but it gave the metal in 7. It was off by a mean 122 K (23% of the absolute temperature; +89 K with its sign) in 11 lowest reported temperatures of growth, most of all on the nitrides, against 79 K for guessing their median. In 11 temperatures of decomposition, many only bounds and none on Cu or Ni, it was off by 264 K (51%; +264 K), or 135 K (26%; +84 K) with graphite, against 66 K. Those figures count as 650 °C the 2 that didn't grow below that, and the 7 that didn't decompose (1 with graphite)."], "members": [{"member": "Ni(Me-amd)2", "note": "The precursor's carbon has no sink in the model's main runs, so any that stays shuts the face, and limits the growth by assumption. A lack of deposition by the precursor alone, or a window's upper end, is therefore no sign that it's stable. In the other limit, if its carbon can also become graphite with no barrier, which may be too easy, the precursor alone first goes on depositing at 300 °C in rev-vdW-DF2. Only bare C atoms and chains become graphite, so any other fragments can jam the face, and delay that by over 100 K.", "rev-vdW-DF2": 0.0, "r²SCAN+rVV10": 0.0, "optB88-vdW": 0.0, "RPBE": 0.0}, {"member": "Ni(acac)2", "note": "With no Hubbard U, rev-vdW-DF2 forms NiO from its elements with a static energy of -1.50 eV, 40% less in size than r²SCAN+rVV10's -2.51, so it may miss an oxide. The precursor's carbon has no sink in the model's main runs, so any that stays shuts the face, and limits the growth by assumption. A lack of deposition by the precursor alone, or a window's upper end, is therefore no sign that it's stable. In the other limit, if its carbon can also become graphite with no barrier, which may be too easy, the precursor alone first goes on depositing at 225 °C in rev-vdW-DF2. Only bare C atoms and chains become graphite, so any other fragments can jam the face, and delay that by over 100 K.", "rev-vdW-DF2": 0.0, "r²SCAN+rVV10": 0.0, "optB88-vdW": 0.0, "RPBE": 0.0}, {"member": "Ni(dmap)2", "note": "With no Hubbard U, rev-vdW-DF2 forms NiO from its elements with a static energy of -1.50 eV, 40% less in size than r²SCAN+rVV10's -2.51, so it may miss an oxide. The precursor's carbon has no sink in the model's main runs, so any that stays shuts the face, and limits the growth by assumption. A lack of deposition by the precursor alone, or a window's upper end, is therefore no sign that it's stable. In the other limit, if its carbon can also become graphite with no barrier, which may be too easy, the precursor alone first goes on depositing at 150 °C in rev-vdW-DF2. Only bare C atoms and chains become graphite, so any other fragments can jam the face, and delay that by over 100 K.", "rev-vdW-DF2": 0.0, "r²SCAN+rVV10": 0.0, "optB88-vdW": 0.0, "RPBE": 0.0}, {"member": "Ni(tmeda)Cl2", "note": "The precursor's carbon has no sink in the model's main runs, so any that stays shuts the face, and limits the growth by assumption. A lack of deposition by the precursor alone, or a window's upper end, is therefore no sign that it's stable. In the other limit, if its carbon can also become graphite with no barrier, which may be too easy, the precursor alone first goes on depositing at 500 °C in rev-vdW-DF2. Only bare C atoms and chains become graphite, so any other fragments can jam the face, and delay that by over 100 K. Each functional takes free Ni(tmeda)Cl2 at its own lowest spin, with 0 unpaired electrons in rev-vdW-DF2, but 2 in r²SCAN+rVV10 and 2 in RPBE. On the face they all began from rev-vdW-DF2's spin, so one that favours another may bind it too weakly, by up to several tenths of an eV. At 125 °C in rev-vdW-DF2; 50 to 100 °C in optB88-vdW the cycles don't settle, but swing, and their mean is given. Such swings need the model's uniform layer, and may not be real.", "rev-vdW-DF2": 0.0, "r²SCAN+rVV10": 0.0, "optB88-vdW": 0.0, "RPBE": 0.0}, {"member": "NiCl2", "note": "With shared crowding, 0 K. At 275 °C rev-vdW-DF2 favours solid Si after SiH4, by 2.11 eV an atom. The model keeps such atoms on top, for another dose to remove, so a real film may be less pure, or that solid. For this halide the functionals may err downhill. rev-vdW-DF2's enthalpy of NiCl2(g) → Ni(s) + Cl2(g) at 25 °C is 0.29 eV, 63% under CCSD(T)'s 0.78 (which uses the metal's measured sublimation), and optB88-vdW's is near it. So their growth, above all by the precursor alone, may be false or begin too cold. In rev-vdW-DF2 NiCl2's dose is over 10,000 times its vapour pressure at 50 to 275 °C, so it would probably just condense there. The model doesn't let it, so any growth there may be false. At 300 to 375 °C in optB88-vdW growth counts as unlimited only because it's over 30 atoms a nm². It may be saturated, since one layer of Si or B can reduce about 40.", "rev-vdW-DF2": 200.0, "r²SCAN+rVV10": 200.0, "optB88-vdW": 125.0, "RPBE": 200.0}], "agreement": {"margin": 25.0, "all methods but RPBE": {"on_each_member's_sign": {"agree": 1, "disagree": 0, "too_close_to_tell": 4}, "on_each_pair's_order": {"agree": 4, "disagree": 0, "too_close_to_tell": 6}}, "all methods": {"on_each_member's_sign": {"agree": 1, "disagree": 0, "too_close_to_tell": 4}, "on_each_pair's_order": {"agree": 4, "disagree": 0, "too_close_to_tell": 6}}, "r²SCAN+rVV10 against rev-vdW-DF2": {"on_each_member's_sign": {"agree": 1, "disagree": 0, "too_close_to_tell": 4}, "on_each_pair's_order": {"agree": 4, "disagree": 0, "too_close_to_tell": 6}, "mean_difference": 0.0, "mean_absolute_difference_as_percent_of_the_mean_size": 0.0, "mean_absolute_difference_in_changes_between_members_as_percent_of_their_mean_size": 0.0}, "optB88-vdW against rev-vdW-DF2": {"on_each_member's_sign": {"agree": 1, "disagree": 0, "too_close_to_tell": 4}, "on_each_pair's_order": {"agree": 4, "disagree": 0, "too_close_to_tell": 6}, "mean_difference": -15.0, "mean_absolute_difference_as_percent_of_the_mean_size": 37.5, "mean_absolute_difference_in_changes_between_members_as_percent_of_their_mean_size": 37.5}, "RPBE against rev-vdW-DF2": {"on_each_member's_sign": {"agree": 1, "disagree": 0, "too_close_to_tell": 4}, "on_each_pair's_order": {"agree": 4, "disagree": 0, "too_close_to_tell": 6}, "mean_difference": 0.0, "mean_absolute_difference_as_percent_of_the_mean_size": 0.0, "mean_absolute_difference_in_changes_between_members_as_percent_of_their_mean_size": 0.0}}}]}